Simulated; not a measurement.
{"film": "amorphous In₂O₃", "defect": "one H in an oxygen vacancy", "series": "Single H atoms in oxygen vacancies in amorphous In₂O₃, from site to site", "method": "Plane-wave PAW DFT in our DFT code, at the one k-point (¼, ¼, ¼) and at the film's own fixed lattice. r²SCAN found the structures, with the middle of a smooth cutoff at 330 eV in the searches and then at 540 eV. HSE06, DD-PBE0 and HISS are single points at those structures, at 510 eV. DD-PBE0 has 1/ε∞ = 0.243 of exact exchange, by the film's calculated ε∞, and HISS is a double range-separated hybrid. An even number of electrons was relaxed without spin, and then tested for a lower magnetic state in r²SCAN, but in the hybrids only at saddles with a narrow gap. \"HSE06, relaxed\" is no single point, but has each structure converged again in HSE06. At each charge DFT relaxed starting structures about the site, and for a full shell that stayed there a learned potential proposed more. The lowest form at the site was taken, which needn't be the lowest in the cell. Where hops were searched, it then settled, step by step, into any lower minimum that it reaches with its electrons kept, either over less than 0.2 eV or, if that minimum is no hop away, by a way no higher than its lowest hop. Values are for the settled form unless they say otherwise. Only forms with the H on metal were searched, and a hydroxyl beside trapped electrons may lie lower. Further electrons count as the defect's if a metal within 4.2 Å of the H has a good share of them, so their trap may be a new bond beside it. Some starts at −1 moved metals or an O by 1 to 3 Å to make room for one, and how fast such a form arises is unknown. The learned potential followed up only the first round of those starts, and only where that gave a new or lower form. A hop moves an O or H by over 1.5 Å to another site, or changes what an H is bonded to. It keeps any trapped electrons at every minimum and saddle on its way, and in r²SCAN has a barrier back of at least 0.15 eV. Its barrier is r²SCAN's highest saddle over the start, with no zero-point energy or correction for images. Where it has several, those within 0.1 eV of that one were tested too, and some lower ones, as where its prefactor is large. Its rate adds the waiting time over any of them that lengthens the wait by a quarter or more in some method. An untested one may still be the slowest. A rate is along that one way, and counts no time in any minimum but the start. A hop's end may fall further. A single hop may be undone, so these aren't the activation energies of diffusion. Climbing-image nudged elastic bands (NEBs) ran towards the likeliest neighbouring minima. A saddle was sought at each hump, and any that converged was relaxed down both sides, until saddles, or NEBs with no hump, joined the two ends, or a few rounds had run. The lowest hops found are given, with each sort of end in turn. Rates are from harmonic transition-state theory with quantum modes and no thermal expansion, times Skodje and Truhlar's tunnelling factor for a parabolic barrier. A prefactor is one saddle's rate divided by exp(−barrier/kT), so it includes the zero-point energy, which the barrier leaves out. Every method's rate has r²SCAN's prefactor, in which any other mode within 15 cm⁻¹ of zero counts as 15. The modes are the whole cell's, at the lower cutoff. Structures and charges are r²SCAN's. In, Ga and Zn count as bonded to O within 2.65, 2.35 and 2.5 Å, and to H within 2.45, 2.2 and 2.25. A bond to O is broken or made if it passes that by 0.15 Å on both sides. Coordinates are in Å from the O, the vacant site, the H or the middle of two H.", "film's_making": "The film is modelled by 7 cubic, periodic and stoichiometric cells of 180 atoms, with no surface and no hydrogen of their own. A learned potential cooled each from a melt, at 30 K/ps from 1,900 to 700 K, at no pressure. Most compositions were cooled more slowly, but those like this one then tend to crystallise. 5 more of this film's cells were dropped for beginning to crystallise. r²SCAN relaxed the cells to zero pressure, though a cube keeps a shear stress of about 1 GPa, and aged them: it put a vacancy (neutral, and +2) or a proton at each O, or a hydride beside each metal atom, relaxed, undid that and relaxed again, and kept any form that was over 0.04 eV lower with no O–O or metal–metal bond. A wider search can still find lower ones. A sputtered or ALD film isn't made so, and its structure may differ.", "known_errors": "At 34 sites r²SCAN's search was repeated with twice the effort and another seed. Of their 50 lowest barriers, 37 stayed within 0.05 eV. The rest moved by a median of 24%, and three several-fold, mostly as the defect began in another form. At the full cutoff and with opposite finite differences, 12 hops' r²SCAN prefactors moved by 0.08 of a decade (root mean square; 20%), but the harmonic approximation itself wasn't tested. Converged again in cells eight times as large, in r²SCAN at the lower cutoff, 61 barriers moved by 0.10 eV (root mean square; 12% of their mean), and most where the defect rearranges the film widely. Nine more had saddles whose filled level lay over r²SCAN's conduction edge or within 0.3 eV of it, and at least four of those ionised. Even with their electrons kept at the defect, the nine fell by 25% on average (17% in HSE06 at those structures), and two by over 75%. At the same structures, 31 r²SCAN barriers differed in VASP by 0.05 eV (root mean square; 6%). Against the RPA at the same structures, 36 barriers of defects with H were on average 12% lower in r²SCAN, and 7 to 8% in HSE06 and DD-PBE0, while HISS's scattered by 12%. For 24 of bare vacancies, the root mean square difference was 5% in HSE06 and DD-PBE0, 10% in r²SCAN and 14% in HISS.", "lab_check": "We found no measured barrier or rate that is known to be this defect's, so these values are unchecked. Models of films' anneals and transistors' drift that were built on like calculations have missed their tests against measurements.", "cell": {"atoms": "In72 O108", "side_Å": 13.43, "film's_density_g/cm³": 6.77}, "site": "cell 5, site 174 (In3), an O that was chosen at random, apart from its cell's others", "charges": [{"charge": "+1", "start": {"vacant_O_site_in_the_perfect_film": {"its_metals_(and_how_many_O_each_has)": "In at 2.09 Å (5 O), In at 2.14 Å (6 O), In at 2.17 Å (6 O)", "Bader_charge_e": -1.28, "electron's_potential_energy_over_the_mean_at_O_eV": 0.28}, "hydrogen_is": "H on metal", "hydrogen": [{"nearest_O_Å": 2.476, "its_metals": "In at 1.88 Å (4 O), In at 1.95 Å (5 O)", "Bader_charge_e": -0.45}]}, "search": "36 relaxations at neighbouring places, 7 NEBs and 7 saddles", "ionising": "It can give electrons to the conduction band, as it becomes a hydroxyl. In r²SCAN the lowest such way found has its top 1.03 eV over the start. That is only an upper bound, and has no rate, since the band lies well over its true edge at this k-point.", "hops": [{"hop": "H moves among the metals", "saddles_on_the_way": 1, "H_moves_Å": [2.64], "film's_change": {"furthest_move": "O by 1.33 Å", "move_over_0.5_Å": "2 O", "bonds_broken": "2 In–O", "bonds_made": "1 In–O"}, "saddle": {"its_unstable_mode_moves_most": "H", "hydrogen": [{"nearest_O_Å": 2.371, "its_metals": "In at 1.77 Å (5 O), In at 2.44 Å (5 O)", "Bader_charge_e": -0.41}], "atoms_within_3.5_Å_of_the_moving_H_xyz": "H 0.00 0.00 0.00; In 0.96 0.51 -1.40; O -2.35 0.28 -0.06; In -1.65 -0.25 1.78; O 2.34 -1.01 -0.13; O 0.17 0.55 2.55; O -0.14 -2.21 1.45; In 1.58 -1.02 1.92; O -0.81 0.54 -2.74; O 0.18 2.55 -1.44; In -0.15 -2.91 -0.51; In -1.92 2.01 -1.33; In 1.22 2.32 2.10", "imaginary_wavenumber_cm⁻¹": 194}, "end": {"hydrogen_is": "H on metal", "hydrogen": [{"nearest_O_Å": 2.451, "its_metals": "In at 1.93 Å (5 O), In at 1.95 Å (5 O)", "Bader_charge_e": -0.47}]}, "end_over_the_start_eV": {"r²SCAN": 0.53, "HSE06": 0.43, "DD-PBE0": 0.44, "HISS": 0.3, "HSE06, relaxed": 0.44}, "barrier_eV": {"r²SCAN": 0.83, "HSE06": 0.8, "DD-PBE0": 0.8, "HISS": 0.79, "HSE06, relaxed": 0.81}, "barrier's_range_across_methods": {"eV": 0.04, "percent_of_their_mean": 5}, "zero-point_change_eV": -0.01, "rates": {"100 °C": {"prefactor_THz": 5.0, "log10_of_the_rate_per_second": {"r²SCAN": 1.4, "HSE06": 1.9, "DD-PBE0": 1.9, "HISS": 2.0, "HSE06, relaxed": 1.8}, "range_in_decades": 0.5, "H's_rate_over_D's": 1.3}, "250 °C": {"prefactor_THz": 5.2, "log10_of_the_rate_per_second": {"r²SCAN": 4.7, "HSE06": 5.0, "DD-PBE0": 5.0, "HISS": 5.1, "HSE06, relaxed": 4.9}, "range_in_decades": 0.4, "H's_rate_over_D's": 1.2}, "400 °C": {"prefactor_THz": 5.3, "log10_of_the_rate_per_second": {"r²SCAN": 6.5, "HSE06": 6.7, "DD-PBE0": 6.7, "HISS": 6.8, "HSE06, relaxed": 6.7}, "range_in_decades": 0.3, "H's_rate_over_D's": 1.2}}}, {"hop": "H moves among the metals", "saddles_on_the_way": 1, "H_moves_Å": [3.91], "film's_change": {"furthest_move": "O by 1.68 Å", "move_over_0.5_Å": "2 O and 2 In", "bonds_broken": "1 In–O", "bonds_made": "2 In–O"}, "saddle": {"its_unstable_mode_moves_most": "H", "hydrogen": [{"nearest_O_Å": 1.811, "its_metals": "In at 1.68 Å (4 O), In at 2.36 Å (5 O)", "Bader_charge_e": -0.25}], "atoms_within_3.5_Å_of_the_moving_H_xyz": "H 0.00 0.00 0.00; In -1.06 -1.20 -0.52; O 1.23 1.32 0.14; In 0.44 0.78 2.19; O -1.32 -0.33 1.96; O 0.48 -1.36 -2.16; In 2.03 -0.03 -1.84; In 0.05 2.49 -1.16; O -2.35 -0.67 -2.06; O 0.96 1.57 -2.91", "imaginary_wavenumber_cm⁻¹": 448}, "end": {"hydrogen_is": "H on metal", "hydrogen": [{"nearest_O_Å": 2.552, "its_metals": "In at 1.92 Å (4 O), In at 2.03 Å (5 O)", "Bader_charge_e": -0.44}]}, "end_over_the_start_eV": {"r²SCAN": -0.02, "HSE06": -0.08, "DD-PBE0": -0.08, "HISS": -0.14, "HSE06, relaxed": -0.06}, "barrier_eV": {"r²SCAN": 1.31, "HSE06": 1.15, "DD-PBE0": 1.16, "HISS": 1.11, "HSE06, relaxed": 1.14}, "barrier's_range_across_methods": {"eV": 0.2, "percent_of_their_mean": 17}, "zero-point_change_eV": 0.04, "rates": {"100 °C": {"prefactor_THz": 0.88, "log10_of_the_rate_per_second": {"r²SCAN": -5.7, "HSE06": -3.6, "DD-PBE0": -3.7, "HISS": -3.0, "HSE06, relaxed": -3.5}, "range_in_decades": 2.7, "H's_rate_over_D's": 1.4}, "250 °C": {"prefactor_THz": 1.1, "log10_of_the_rate_per_second": {"r²SCAN": -0.5, "HSE06": 1.0, "DD-PBE0": 0.9, "HISS": 1.4, "HSE06, relaxed": 1.0}, "range_in_decades": 1.9, "H's_rate_over_D's": 1.3}, "400 °C": {"prefactor_THz": 1.2, "log10_of_the_rate_per_second": {"r²SCAN": 2.3, "HSE06": 3.5, "DD-PBE0": 3.4, "HISS": 3.8, "HSE06, relaxed": 3.5}, "range_in_decades": 1.5, "H's_rate_over_D's": 1.3}}}]}], "note_on_the_runs": "A run of rough relaxations has up to four, with the time of all and the steps of the longest.", "run_times": ["rough r²SCAN relaxations of a search, in our DFT code, 9 runs (180 atoms): 449 to 973 s each on 8 vCPUs (AMD EPYC).", "rough r²SCAN bands, with their saddles and descents, in our DFT code, 7 runs (180 atoms): 287 to 2,557 s each on 8 vCPUs (AMD EPYC).", "r²SCAN saddle search and single point, in our DFT code, 3 runs (180 atoms): 381 to 728 s each on 8 vCPUs (AMD EPYC).", "single points in HSE06, DD-PBE0, HISS, with the search for lower states, in our DFT code, 4 runs (180 atoms): 40 to 55 s each on one H200.", "HSE06 saddle search and single point, in our DFT code, 2 runs (180 atoms): 34 to 35 s each on one H200.", "r²SCAN relaxation and single point, in our DFT code, 2 runs (180 atoms): 285 to 330 s each on 8 vCPUs (AMD EPYC).", "HSE06 relaxation and single point, in our DFT code, 2 runs (180 atoms): 21 to 22 s each on one H200.", "the whole cell's rough r²SCAN force constants, by finite differences, in our DFT code, 3 runs (180 atoms): 224 to 273 s each on one H200."]}